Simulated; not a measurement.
{"series": "Diffusion of Ta in place of Si, with one Si vacancy, along grain boundaries of MoSi2 (C11b)", "what_changes": "the boundary", "about": "These values are gathered from the members' own records, and the series may have further members that aren't given here. A pair of members is compared in the methods that have both. The methods disagree on it if two put it in opposite orders, each by more than any stated margin, and it's otherwise too close to tell if one is within that margin. Signs are counted likewise. A percentage is null where the mean size is within the margin. Agreement between methods doesn't show that they're right.", "quantities": [{"quantity": "migration barrier in the easiest direction, in eV", "methods_and_checks": ["r²SCAN forms and saddles in the DFT code, from a learned potential's search, with the other methods as single points on those structures, scaled to their own lattices. They're at 0 K, with one defect in a small periodic cell. Each migration barrier counts from the lowest state in its own cell, so a boundary that binds the mover can have a higher one than the crystal and still carry more. A migration barrier leaves out the cost of forming the defect. Antisites weren't sought beside a guest, while one of the host's own defects stands for any small group that was found with that atom less or more. Too few measurements could be compared to pass or fail our migration barriers in conducting compounds. The mean error of r²SCAN was 1.56 eV for 3 loosely measured activation energies of guests in films of TiN (205% of their size, with all of ours too high). Such measurements disagree widely, and a film may have open gaps between its grains."], "members": [{"member": "(211) twin boundary", "r²SCAN": 3.58, "PBEsol": 3.44, "RPBE": 3.23}, {"member": "(112)[1-10] symmetric tilt boundary", "r²SCAN": 3.18, "PBEsol": 3.23, "RPBE": 2.93}, {"member": "(114)[1-10] symmetric tilt boundary", "note": "For Ta in place of Si, with one Si vacancy, at the boundary: its highest hop along [1-10] moves 5 atoms at once, by 7.6 Å in all, in a cell only 9.1 Å wide, so its barrier may depend on that width.", "r²SCAN": 2.96, "PBEsol": 2.89, "RPBE": 2.7}], "agreement": {"margin": 0.05, "all methods": {"on_each_member's_sign": {"agree": 3, "disagree": 0}, "on_each_pair's_order": {"agree": 3, "disagree": 0}}, "PBEsol against r²SCAN": {"on_each_member's_sign": {"agree": 3, "disagree": 0}, "on_each_pair's_order": {"agree": 3, "disagree": 0}, "mean_difference": -0.0533, "mean_absolute_difference_as_percent_of_the_mean_size": 2.7, "mean_absolute_difference_in_changes_between_members_as_percent_of_their_mean_size": 30.6}, "RPBE against r²SCAN": {"on_each_member's_sign": {"agree": 3, "disagree": 0}, "on_each_pair's_order": {"agree": 3, "disagree": 0}, "mean_difference": -0.287, "mean_absolute_difference_as_percent_of_the_mean_size": 8.8, "mean_absolute_difference_in_changes_between_members_as_percent_of_their_mean_size": 16.1}}}, {"quantity": "segregation energy of the lowest state, in eV (negative where it's bound)", "methods_and_checks": [{"for": ["(211) twin boundary", "(114)[1-10] symmetric tilt boundary"], "about": "r²SCAN forms and saddles in the DFT code, from a learned potential's search, with the other methods as single points on those structures, scaled to their own lattices. They're at 0 K, with one defect in a small periodic cell. Each migration barrier counts from the lowest state in its own cell, so a boundary that binds the mover can have a higher one than the crystal and still carry more. A migration barrier leaves out the cost of forming the defect. Antisites weren't sought beside a guest, while one of the host's own defects stands for any small group that was found with that atom less or more. Too few measurements could be compared to pass or fail our migration barriers in conducting compounds. The mean error of r²SCAN was 1.56 eV for 3 loosely measured activation energies of guests in films of TiN (205% of their size, with all of ours too high). Such measurements disagree widely, and a film may have open gaps between its grains. The perfect crystal's energy, from which a segregation energy counts, is corrected to a cell of 432 sites, by a method's own change there, or else by that of r²SCAN (or RPBE, for RPBE+D4). In MoSi2 and WSi2 a defect's energy can converge slowly with the cell's size. So a weak binding's sign may differ at a lower coverage. "}, {"for": ["(112)[1-10] symmetric tilt boundary"], "about": "r²SCAN forms and saddles in the DFT code, from a learned potential's search, with the other methods as single points on those structures, scaled to their own lattices. They're at 0 K, with one defect in a small periodic cell. Each migration barrier counts from the lowest state in its own cell, so a boundary that binds the mover can have a higher one than the crystal and still carry more. A migration barrier leaves out the cost of forming the defect. Antisites weren't sought beside a guest, while one of the host's own defects stands for any small group that was found with that atom less or more. Too few measurements could be compared to pass or fail our migration barriers in conducting compounds. The mean error of r²SCAN was 1.56 eV for 3 loosely measured activation energies of guests in films of TiN (205% of their size, with all of ours too high). Such measurements disagree widely, and a film may have open gaps between its grains. In MoSi2 and WSi2 a defect's energy can converge slowly with the cell's size. So a weak binding's sign may differ at a lower coverage. For Si sites at this twin the two cells' errors mostly cancel, so the perfect crystal's usual cell is kept. "}], "members": [{"member": "(211) twin boundary", "r²SCAN": -2.64, "PBEsol": -2.62, "RPBE": -2.37}, {"member": "(112)[1-10] symmetric tilt boundary", "r²SCAN": -3.01, "PBEsol": -3.2, "RPBE": -2.85}, {"member": "(114)[1-10] symmetric tilt boundary", "note": "For Ta in place of Si, with one Si vacancy, at the boundary: its highest hop along [1-10] moves 5 atoms at once, by 7.6 Å in all, in a cell only 9.1 Å wide, so its barrier may depend on that width.", "r²SCAN": -3.66, "PBEsol": -3.74, "RPBE": -3.39}], "agreement": {"margin": 0.05, "all methods": {"on_each_member's_sign": {"agree": 3, "disagree": 0}, "on_each_pair's_order": {"agree": 3, "disagree": 0}}, "PBEsol against r²SCAN": {"on_each_member's_sign": {"agree": 3, "disagree": 0}, "on_each_pair's_order": {"agree": 3, "disagree": 0}, "mean_difference": -0.0833, "mean_absolute_difference_as_percent_of_the_mean_size": 3.1, "mean_absolute_difference_in_changes_between_members_as_percent_of_their_mean_size": 20.6}, "RPBE against r²SCAN": {"on_each_member's_sign": {"agree": 3, "disagree": 0}, "on_each_pair's_order": {"agree": 3, "disagree": 0}, "mean_difference": 0.233, "mean_absolute_difference_as_percent_of_the_mean_size": 7.5, "mean_absolute_difference_in_changes_between_members_as_percent_of_their_mean_size": 10.8}}}, {"quantity": "migration barrier in the easiest direction less the perfect crystal's, in eV", "methods_and_checks": ["r²SCAN forms and saddles in the DFT code, from a learned potential's search, with the other methods as single points on those structures, scaled to their own lattices. They're at 0 K, with one defect in a small periodic cell. Each migration barrier counts from the lowest state in its own cell, so a boundary that binds the mover can have a higher one than the crystal and still carry more. A migration barrier leaves out the cost of forming the defect. Antisites weren't sought beside a guest, while one of the host's own defects stands for any small group that was found with that atom less or more. Too few measurements could be compared to pass or fail our migration barriers in conducting compounds. The mean error of r²SCAN was 1.56 eV for 3 loosely measured activation energies of guests in films of TiN (205% of their size, with all of ours too high). Such measurements disagree widely, and a film may have open gaps between its grains."], "members": [{"member": "(211) twin boundary", "r²SCAN": 2.36, "PBEsol": 2.2, "RPBE": 2.08}, {"member": "(112)[1-10] symmetric tilt boundary", "r²SCAN": 1.95, "PBEsol": 1.99, "RPBE": 1.78}, {"member": "(114)[1-10] symmetric tilt boundary", "note": "For Ta in place of Si, with one Si vacancy, at the boundary: its highest hop along [1-10] moves 5 atoms at once, by 7.6 Å in all, in a cell only 9.1 Å wide, so its barrier may depend on that width.", "r²SCAN": 1.73, "PBEsol": 1.65, "RPBE": 1.54}], "agreement": {"margin": 0.05, "all methods": {"on_each_member's_sign": {"agree": 3, "disagree": 0}, "on_each_pair's_order": {"agree": 3, "disagree": 0}}, "PBEsol against r²SCAN": {"on_each_member's_sign": {"agree": 3, "disagree": 0}, "on_each_pair's_order": {"agree": 3, "disagree": 0}, "mean_difference": -0.0667, "mean_absolute_difference_as_percent_of_the_mean_size": 4.6, "mean_absolute_difference_in_changes_between_members_as_percent_of_their_mean_size": 31.7}, "RPBE against r²SCAN": {"on_each_member's_sign": {"agree": 3, "disagree": 0}, "on_each_pair's_order": {"agree": 3, "disagree": 0}, "mean_difference": -0.213, "mean_absolute_difference_as_percent_of_the_mean_size": 10.6, "mean_absolute_difference_in_changes_between_members_as_percent_of_their_mean_size": 17.5}}}, {"quantity": "activation energy of that mover's dilute flux in the easiest direction less the perfect crystal's, in eV (with the segregation energy counted)", "methods_and_checks": [{"for": ["(112)[1-10] symmetric tilt boundary"], "about": "r²SCAN forms and saddles in the DFT code, from a learned potential's search, with the other methods as single points on those structures, scaled to their own lattices. They're at 0 K, with one defect in a small periodic cell. Each migration barrier counts from the lowest state in its own cell, so a boundary that binds the mover can have a higher one than the crystal and still carry more. A migration barrier leaves out the cost of forming the defect. Antisites weren't sought beside a guest, while one of the host's own defects stands for any small group that was found with that atom less or more. Too few measurements could be compared to pass or fail our migration barriers in conducting compounds. The mean error of r²SCAN was 1.56 eV for 3 loosely measured activation energies of guests in films of TiN (205% of their size, with all of ours too high). Such measurements disagree widely, and a film may have open gaps between its grains. In MoSi2 and WSi2 a defect's energy can converge slowly with the cell's size. So a weak binding's sign may differ at a lower coverage. For Si sites at this twin the two cells' errors mostly cancel, so the perfect crystal's usual cell is kept. "}, {"for": ["(114)[1-10] symmetric tilt boundary"], "about": "r²SCAN forms and saddles in the DFT code, from a learned potential's search, with the other methods as single points on those structures, scaled to their own lattices. They're at 0 K, with one defect in a small periodic cell. Each migration barrier counts from the lowest state in its own cell, so a boundary that binds the mover can have a higher one than the crystal and still carry more. A migration barrier leaves out the cost of forming the defect. Antisites weren't sought beside a guest, while one of the host's own defects stands for any small group that was found with that atom less or more. Too few measurements could be compared to pass or fail our migration barriers in conducting compounds. The mean error of r²SCAN was 1.56 eV for 3 loosely measured activation energies of guests in films of TiN (205% of their size, with all of ours too high). Such measurements disagree widely, and a film may have open gaps between its grains. The perfect crystal's energy, from which a segregation energy counts, is corrected to a cell of 432 sites, by a method's own change there, or else by that of r²SCAN (or RPBE, for RPBE+D4). In MoSi2 and WSi2 a defect's energy can converge slowly with the cell's size. So a weak binding's sign may differ at a lower coverage. "}], "members": [{"member": "(112)[1-10] symmetric tilt boundary", "r²SCAN": -1.07, "PBEsol": -1.21, "RPBE": -1.08}, {"member": "(114)[1-10] symmetric tilt boundary", "note": "For Ta in place of Si, with one Si vacancy, at the boundary: its highest hop along [1-10] moves 5 atoms at once, by 7.6 Å in all, in a cell only 9.1 Å wide, so its barrier may depend on that width.", "r²SCAN": -1.93, "PBEsol": -2.1, "RPBE": -1.84}], "agreement": {"margin": 0.05, "all methods": {"on_each_member's_sign": {"agree": 2, "disagree": 0}, "on_each_pair's_order": {"agree": 1, "disagree": 0}}, "PBEsol against r²SCAN": {"on_each_member's_sign": {"agree": 2, "disagree": 0}, "on_each_pair's_order": {"agree": 1, "disagree": 0}, "mean_difference": -0.155, "mean_absolute_difference_as_percent_of_the_mean_size": 10.3, "mean_absolute_difference_in_changes_between_members_as_percent_of_their_mean_size": 3.5}, "RPBE against r²SCAN": {"on_each_member's_sign": {"agree": 2, "disagree": 0}, "on_each_pair's_order": {"agree": 1, "disagree": 0}, "mean_difference": 0.04, "mean_absolute_difference_as_percent_of_the_mean_size": 3.3, "mean_absolute_difference_in_changes_between_members_as_percent_of_their_mean_size": 11.6}}}]}